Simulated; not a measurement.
{"formula": "Cu3ScTe3", "space_group": "R-3", "property": "Bader charges", "method": {"name": "r²SCAN, with Bader's analysis of the density", "program": "our DFT code", "known_error": "In our tests on over 100 crystals, our DFT code's and VASP's mean charges of an element differed by 0.01 e in the median, and by about 0.3 e at most, in perchlorates, where our DFT code's match a calculation with all the electrons."}, "notes": ["A Bader charge is not an oxidation state: in a salt it's usually smaller, and in an alloy it also counts how the atoms share the space.", "Our own script averages the atoms' charges, and gives any maximum of the density on a bond between two like atoms of a non-metal or metalloid to those atoms.", "The values leave out spin–orbit coupling.", "The remaining notes are on the crystal's structure and ground state.", "r²SCAN puts Cu's and Ag's filled d levels too high, so such a compound's gap is typically 0.6 to 1.1 eV too narrow, and can close.", "With spin–orbit coupling a gap in r²SCAN is usually too narrow, so it needn't be nearer the real one than the gap without."], "structure": {"cell": {"a": 7.267, "c": 20.733}, "sites": [["Sc", "6c", 0, 0, 0.1587], ["Cu", "18f", 0.0251, 0.3668, 0.6296], ["Te", "18f", 0.0103, 0.329, 0.4213]], "relaxed_in": "r²SCAN", "starting_structure": "a guess, made by putting other elements into a known structure and scaling its cell"}, "values": {"mean_charges_e": {"Cu": 0.23, "Sc": 1.65, "Te": -0.77}, "mean_basin_volumes_Å3": {"Sc": 12.1, "Cu": 14.9, "Te": 33.8}}, "ground_state": {"method": "r²SCAN", "program": "our DFT code", "energy_above_hull_meV_per_atom": 48, "magnetic_order": "none"}, "run_times": {"this_property": ["Our DFT code, r²SCAN single point with Bader charges (14 atoms, 5×5×5 k-mesh): 29 s on 4 vCPUs (AMD EPYC)."]}}